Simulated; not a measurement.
{"subject": "a clean grain boundary", "material": "RhAl (CsCl type)", "boundary": "Σ25 (534)[11-2] symmetric tilt boundary", "method": "Plane-wave PAW DFT in our DFT code, at 0 K, without vibrations or spin–orbit coupling. The cell is a periodic bicrystal of 116 atoms, with two equivalent boundaries about 13 Å apart. r²SCAN relaxed its atoms (to 0.01 eV/Å, from a shaken start in place of the program's test for saddles) and its third vector, with the other two held at r²SCAN's bulk lattice. The boundary's energy is the bicrystal's excess over the perfect crystal, on the same k-points in the plane. The work of separation is the energy to part one boundary into two faces in the same repeat, so it has no plastic work and no larger reconstruction. The faces are as the cut leaves them, and may keep part of the boundary. r²SCAN relaxed the faces on a coarser mesh, and their energy is on the bicrystal's. The values in PBEsol and RPBE are single points on r²SCAN's structures, scaled evenly to each method's own bulk volume. The bicrystal's mesh has 52 k-points, a Gaussian smearing of 0.15 eV is extrapolated to none, and the smooth cutoff's middle is 450 eV in r²SCAN, 450 eV in PBEsol and 450 eV in RPBE. The search for lower electronic states was on for these energies.", "search": "Potentials only proposed the structures. 774 trials, many with annealing, varied the grains' slide and the boundary's number of atoms, in repeats of up to 2 coincidence cells, at the crystal's own composition. Most ran on the learned potential NEP89, and the learned potential PET-MAD ranked the best. The first two searches, which were independent, ended on the same energy. r²SCAN relaxed 6 candidates, and this is the lowest that ended soundly, or the simplest within 0.003 J/m² plus 0.7% of it. The cut is the weakest that the potential found among 100 flat and wavy ones, with the two weakest compared in r²SCAN.", "lab_check": "Our energies of conducting compounds' boundaries have no lab check, as we found no usable measurement.", "our_tests": "These are of samples from all our crystals. Of 62 boundaries searched again, about three times as long and from other seeds, 4 fell by 3 to 5% in energy and no other by over 1%. In 30, grains 1.7 times as thick changed the energy by 1.3% on average (at most 6.5%), and the excess volume by 0.03 Å (10% of its mean). Relaxing 13 again, with no symmetry and the program's own tolerances and test for saddles, left 12 within 0.5%, while one grain of the other transformed. On six, VASP's r²SCAN was within 3% of our DFT code's in the work of separation, and in the energy within 4%, or 0.003 J/m² for a twin of 0.02.", "doubts": ["Its work of separation is an upper bound, as a larger repeat or a further search may find a weaker cut."], "geometry": {"relation": "The upper grain is the lower one turned by 180° about the boundary's normal.", "disorientation_deg": 51.7, "lower_grain's_directions": {"x": "[11-2]", "y": "[-571]"}, "r²SCAN_lattice_constants_A": [2.979, 2.979, 2.979], "in_series": ["symmetric tilt about [11-2], at 156.9° (the tilt angle, which is 0° on (1-10))"]}, "boundary_energy_J_m2": {"r²SCAN": 1.637, "PBEsol": 1.585, "RPBE": 1.381}, "work_of_separation_J_m2": {"r²SCAN": 3.16, "PBEsol": 3.36, "RPBE": 2.56}, "agreement": "The methods agree on the sign of the boundary's energy, and span 16% of r²SCAN's value. The methods agree on the sign of the work of separation, and span 25% of r²SCAN's value.", "r²SCAN_form": {"about": "A bond joins unlike atoms within 3.22 Å, so any between like atoms go uncounted. An atom is disturbed if its nearest shells, of twelve or more atoms, lie, as a root mean square, over a tenth of the shortest bond from their places in either grain. A hole's radius is the distance from its middle to the nearest nucleus. Counts are for one boundary.", "excess_volume_A3_per_A2": 0.42, "repeat_in_coincidence_cells": 1, "repeat's_area_A2": 62.7, "the_boundary's_plane_is": "no mirror or glide plane", "disturbed_atoms_per_nm2": 33.5, "net_bonds_missing_per_nm2": 14.3, "bonds_cut_in_separation_per_nm2": 23.9, "shortest_distances_A": {"bicrystal": {"Al–Al": 2.48, "Al–Rh": 2.4, "Rh–Rh": 2.6}, "bulk": {"Al–Al": 2.98, "Al–Rh": 2.58, "Rh–Rh": 2.98}}, "roomiest_hole's_radius_A": {"bicrystal": 2.09, "bulk": 1.67}}, "r²SCAN_sites": {"about": "The 12 most disturbed of the boundary's unlike sites, and then the bulk's.", "columns": ["element", "height_over_the_boundary_A", "in_each_repeat", "bonds", "shortest_bond_A", "mean_bond_A", "voronoi_volume_A3", "bader_charge_e"], "rows": [["Rh", 0.0, 1, 6, 2.44, 2.52, 13.7, -2.28], ["Al", -0.03, 1, 6, 2.43, 2.53, 13.8, 1.98], ["Al", 0.02, 1, 9, 2.55, 2.83, 16.8, 1.74], ["Rh", 0.02, 1, 8, 2.57, 2.67, 15.0, -1.97], ["Al", -0.02, 1, 8, 2.53, 2.71, 15.4, 1.82], ["Rh", 0.49, 1, 8, 2.55, 2.7, 16.2, -2.01], ["Al", -1.22, 1, 7, 2.47, 2.63, 13.7, 1.91], ["Rh", -1.31, 1, 7, 2.4, 2.59, 13.4, -2.14], ["Rh", 1.29, 1, 7, 2.42, 2.59, 13.5, -2.07], ["Al", 1.26, 1, 7, 2.44, 2.57, 13.0, 1.98], ["Al", -1.35, 1, 7, 2.51, 2.68, 14.9, 1.82], ["Rh", -1.46, 1, 7, 2.51, 2.6, 14.2, -1.93], ["Rh", "bulk", null, 8, 2.58, 2.58, 13.2, -2.15], ["Al", "bulk", null, 8, 2.58, 2.58, 13.2, 2.15]]}, "r²SCAN_other_forms": [{"repeat_in_coincidence_cells": 2, "boundary_energy_J_m2": 1.741, "excess_volume_A3_per_A2": 0.39}, {"repeat_in_coincidence_cells": 2, "boundary_energy_J_m2": 1.766, "excess_volume_A3_per_A2": 0.46}], "r²SCAN_structure": {"about": "The relaxed bicrystal, in Cartesian Å. One boundary lies at z = 12.63, and the other at about 0.", "cell": [[7.296, 0.0, 0.0], [-2.432, 8.598, 0.0], [0.0, 0.0, 25.263]], "atoms": ["Rh 3.06 1.94 0.00", "Al 5.59 2.21 0.02", "Rh 4.35 8.44 0.02", "Rh 0.72 6.54 0.49", "Al 1.86 0.10 1.26", "Rh 4.32 4.32 1.29", "Al 3.09 6.61 1.45", "Rh 0.59 2.31 1.47", "Al -0.52 4.54 1.81", "Rh 4.36 0.26 1.90", "Rh -1.77 6.78 2.36", "Al 3.06 2.46 2.39", "Al 6.72 0.43 2.66", "Rh 1.84 4.72 2.71", "Al 0.69 6.95 3.08", "Rh 5.53 2.65 3.21", "Al 4.29 4.88 3.65", "Rh 1.87 0.57 3.66", "Al 0.63 2.82 3.95", "Rh 3.10 7.11 4.00", "Al 4.32 0.74 4.39", "Rh -0.56 5.07 4.43", "Rh 3.07 2.98 4.87", "Al -1.78 7.28 4.87", "Al 1.86 5.22 5.23", "Rh 6.74 0.91 5.26", "Al 5.52 3.14 5.67", "Rh 0.66 7.46 5.68", "Rh 4.30 5.38 6.13", "Al 1.88 1.08 6.15", "Rh 0.66 3.32 6.50", "Al 3.09 7.62 6.50", "Rh 4.31 1.25 6.94", "Al -0.57 5.56 6.96", "Rh -1.78 7.79 7.38", "Al 3.09 3.48 7.40", "Rh 1.87 5.74 7.75", "Al 6.75 1.42 7.76", "Rh 5.52 3.63 8.20", "Al 0.64 7.97 8.26", "Rh 1.89 1.59 8.65", "Al 4.31 5.89 8.68", "Al 0.67 3.82 8.97", "Rh 3.08 8.13 9.00", "Rh -0.58 6.07 9.43", "Al 4.28 1.75 9.56", "Rh 3.12 3.96 9.91", "Al -1.77 8.26 10.01", "Al 1.88 6.22 10.24", "Rh 6.76 1.90 10.24", "Al 5.48 4.17 10.76", "Rh 0.61 8.47 10.80", "Rh 4.32 6.35 11.18", "Al 1.94 2.08 11.28", "Rh 0.62 4.33 11.32", "Al 5.48 0.04 11.42", "Al -0.63 2.46 12.60", "Al 3.02 4.44 12.61", "Rh 1.80 6.66 12.63", "Al -0.73 6.39 12.65", "Rh 0.51 0.16 12.65", "Rh 4.14 2.06 13.12", "Al 3.00 8.50 13.89", "Rh 0.55 4.28 13.92", "Al 1.77 1.99 14.08", "Rh 4.28 6.29 14.10", "Al 5.39 4.06 14.44", "Rh 0.51 8.34 14.53", "Rh 6.64 1.81 14.99", "Al 1.81 6.14 15.03", "Al -1.85 8.16 15.29", "Rh 3.03 3.88 15.34", "Al 4.17 1.64 15.71", "Rh -0.66 5.95 15.84", "Al 0.57 3.72 16.28", "Rh 3.00 8.03 16.29", "Al 4.23 5.78 16.58", "Rh 1.77 1.49 16.63", "Al 0.54 7.85 17.02", "Rh 5.42 3.53 17.06", "Rh 1.80 5.62 17.50", "Al 6.64 1.32 17.51", "Al 3.00 3.37 17.86", "Rh -1.88 7.69 17.89", "Al -0.66 5.45 18.30", "Rh 4.20 1.14 18.32", "Rh 0.56 3.22 18.76", "Al 2.99 7.52 18.78", "Rh 4.21 5.28 19.14", "Al 1.78 0.97 19.14", "Rh 0.56 7.35 19.57", "Al 5.43 3.04 19.59", "Rh 6.65 0.80 20.01", "Al 1.77 5.12 20.03", "Rh 2.99 2.86 20.38", "Al -1.88 7.18 20.39", "Rh -0.65 4.97 20.83", "Al 4.22 0.63 20.89", "Rh 2.97 7.01 21.28", "Al 0.56 2.71 21.32", "Al 4.19 4.78 21.60", "Rh 1.78 0.47 21.63", "Rh 5.44 2.53 22.06", "Al 0.58 6.85 22.19", "Rh 1.75 4.64 22.54", "Al 6.63 0.34 22.64", "Al 2.98 2.37 22.87", "Rh -1.89 6.70 22.87", "Al -0.62 4.43 23.39", "Rh 4.25 0.12 23.43", "Rh 0.54 2.24 23.81", "Al 2.93 6.52 23.91", "Rh 4.24 4.27 23.95", "Al -0.62 8.56 24.05", "Al 5.49 6.14 25.23", "Al 1.85 4.16 25.25"]}, "run_times": ["search for the boundary's low forms, on the learned potential NEP89 (in LAMMPS) and the learned potential PET-MAD, 2 runs: 446 to 659 s each on 16 vCPUs (Intel Xeon).", "r²SCAN relaxation of the bulk, in our DFT code (2 atoms): 17 s on 16 vCPUs (AMD EPYC).", "r²SCAN relaxation of one form of the boundary, with single points of it and of the perfect crystal, in our DFT code, 3 runs (116 atoms): 358 to 428 s each on 16 vCPUs (AMD EPYC).", "r²SCAN relaxation of one form of the boundary, with single points of it and of the perfect crystal, in our DFT code, 3 runs (228 to 232 atoms): 478 to 615 s each on 32 vCPUs (AMD EPYC).", "r²SCAN single points of the bicrystal and the perfect crystal, in our DFT code, 3 runs (116 to 232 atoms): 929 to 2,828 s each on 32 vCPUs (AMD EPYC).", "search for the weakest cut, on the learned potential PET-MAD (116 atoms): 91 s on 16 vCPUs (AMD EPYC).", "r²SCAN relaxation and single point of the cleaved cell, in our DFT code, 2 runs (116 atoms): 631 to 742 s each on 32 vCPUs (AMD EPYC).", "PBEsol relaxation of the bulk, in our DFT code (2 atoms): 13 s on 16 vCPUs (AMD EPYC).", "PBEsol single points of the bicrystal and the perfect crystal, in our DFT code (116 atoms): 809 s on 16 vCPUs (AMD EPYC).", "PBEsol single point of the cleaved cell, in our DFT code (116 atoms): 241 s on 32 vCPUs (AMD EPYC).", "RPBE relaxation of the bulk, in our DFT code (2 atoms): 14 s on 16 vCPUs (AMD EPYC).", "RPBE single points of the bicrystal and the perfect crystal, in our DFT code (116 atoms): 463 s on 16 vCPUs (AMD EPYC).", "RPBE single point of the cleaved cell, in our DFT code (116 atoms): 297 s on 32 vCPUs (AMD EPYC)."]}